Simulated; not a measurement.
{"series": "Pairs of an interstitial Fe with a defect on a site of Si in silicon, at the charge -1", "what_changes": "the partner", "about": "These values are gathered from the members' own records, and the series may have further members that aren't given here. A pair of members is compared in the methods that have both. The methods disagree on it if two put it in opposite orders, each by more than any stated margin, and it's otherwise too close to tell if one is within that margin. Signs are counted likewise. A percentage is null where the mean size is within the margin. Agreement between methods doesn't show that they're right.", "quantities": [{"quantity": "the relaxation volume with the Fermi level tied to the valence band's edge, in Å³", "methods_and_checks": ["Plane-wave PAW DFT, from supercells' stresses, with each method on its own lattice. Against measurements, and as a share of their mean size, HSE06 missed the volumes of 12 dopants in Si, Ge, GaAs and diamond by 20% on average, the pressure shifts of 16 levels in Si, Ge, GaAs and InP by 19%, and the traceless dipoles of 6 defects in Si and diamond by 26%, with every clear sign right. Most of those levels' shifts are largely the band's own. No other host was checked, and so no oxide or nitride."], "members": [{"member": "Au on a site of Si", "HSE06": 9.3, "DD-r²SCAN": 7.7, "r²SCAN": 6.4}, {"member": "Zn on a site of Si", "HSE06": 6.2, "DD-r²SCAN": 4.5, "r²SCAN": 3.2}], "agreement": {"margin": 0.7, "all methods": {"on_each_member's_sign": {"agree": 2, "disagree": 0}, "on_each_pair's_order": {"agree": 1, "disagree": 0}}, "DD-r²SCAN against HSE06": {"on_each_member's_sign": {"agree": 2, "disagree": 0}, "on_each_pair's_order": {"agree": 1, "disagree": 0}, "mean_difference": -1.65, "mean_absolute_difference_as_percent_of_the_mean_size": 21.3, "mean_absolute_difference_in_changes_between_members_as_percent_of_their_mean_size": 3.2}, "r²SCAN against HSE06": {"on_each_member's_sign": {"agree": 2, "disagree": 0}, "on_each_pair's_order": {"agree": 1, "disagree": 0}, "mean_difference": -2.95, "mean_absolute_difference_as_percent_of_the_mean_size": 38.1, "mean_absolute_difference_in_changes_between_members_as_percent_of_their_mean_size": 3.2}}}]}